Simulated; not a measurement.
{"material": "amorphous Al₅₈Si₃₇La₅ oxynitride with 40% N", "family": "silicate, aluminate and oxynitride glasses", "design": {"Al": 58, "Mg": 0, "Sr": 0, "La": 5, "Y": 0, "Sc": 0, "Ta": 0, "Ti": 0, "nitrogen": 40}, "nominal_atomic_percent": {"Al": 24.12, "Si": 15.39, "La": 2.08, "O": 35.04, "N": 23.36}, "method": "One small cell of this glass, which a learned potential quenched from the melt. r²SCAN in the DFT code relaxed the atoms without spin, in a cell whose volume the potential had set, and HSE06 was run on the result. A gap lies between a cell's highest filled and lowest empty levels at Γ, so tail and defect states count. The formation energy is from the elements' crystals and O₂ and N₂ molecules, with no correction. The quench is many orders of magnitude faster than any real melt's, and the glass has no hydrogen or pores, so a deposited film may be denser or lighter. This composition may crystallise, unmix or lose nitrogen when it is really melted.", "check_against_measurements": "None of these values has been checked against measurements.", "atoms_in_the_cell": {"Al": 19, "La": 1, "N": 18, "O": 27, "Si": 12}, "shows_crystalline_order": false, "formation_energy_ev_per_atom": -2.222, "r2scan_gap_ev": 2.905, "hse06_gap_ev": 3.82, "relaxation": {"converged": true, "steps": 6, "energy_change_ev": -0.125, "largest_force_left_ev_per_angstrom": 0.05}, "structure_from_the_learned_potential": {"cubic_cell_side_angstrom": 9.68, "positions_angstrom": {"Al": [[7.885, 5.905, 3.295], [7.58, 4.775, 7.109], [5.055, 7.137, 9.409], [8.501, 2.096, 3.853], [4.554, 0.524, 9.349], [1.719, 9.558, 1.229], [2.833, 4.569, 0.374], [5.732, 1.914, 2.242], [3.235, 3.696, 3.031], [0.135, 2.231, 6.662], [0.012, 8.529, 7.2], [8.934, 2.017, 9.503], [9.141, 7.413, 1.393], [5.442, 3.532, 9.101], [7.096, 7.856, 6.349], [5.247, 5.618, 5.249], [0.714, 4.941, 5.166], [2.836, 6.569, 7.18], [0.495, 4.705, 7.985]], "La": [[5.834, 2.107, 5.529]], "N": [[1.251, 7.431, 7.812], [8.574, 0.367, 3.404], [8.249, 7.692, 3.091], [7.967, 8.666, 0.792], [5.661, 8.794, 8.859], [3.401, 6.544, 9.056], [1.898, 5.067, 6.677], [6.068, 5.627, 3.506], [1.979, 0.842, 2.874], [5.951, 0.07, 2.395], [3.773, 8.468, 3.617], [4.137, 6.942, 5.957], [1.979, 2.418, 6.233], [4.495, 3.985, 5.648], [6.041, 5.234, 0.426], [3.185, 0.051, 5.615], [1.194, 7.803, 1.028], [0.593, 1.254, 0.759]], "O": [[1.248, 5.298, 9.55], [0.104, 2.962, 8.272], [3.817, 5.039, 1.957], [2.171, 3.337, 1.639], [5.909, 8.928, 5.598], [2.197, 4.26, 4.327], [3.34, 0.846, 8.165], [9.158, 4.426, 6.396], [0.76, 0.462, 7.055], [8.419, 2.053, 5.621], [8.473, 5.728, 1.519], [0.109, 2.924, 3.084], [6.778, 6.101, 6.235], [9.311, 5.609, 4.117], [6.465, 3.538, 7.636], [8.402, 5.321, 8.612], [3.756, 3.732, 8.89], [5.378, 1.987, 0.428], [7.801, 0.977, 8.625], [7.922, 3.269, 0.599], [8.016, 8.192, 7.865], [8.715, 8.3, 5.671], [5.076, 7.31, 1.555], [3.604, 9.414, 1.013], [4.39, 2.447, 3.205], [1.103, 8.466, 4.31], [6.902, 2.594, 3.388]], "Si": [[4.34, 8.452, 5.284], [2.846, 3.843, 5.906], [1.116, 2.118, 2.111], [7.744, 4.839, 0.369], [5.326, 5.692, 2.013], [1.755, 6.962, 9.362], [7.545, 9.167, 2.357], [2.412, 0.922, 6.866], [9.183, 8.663, 4.143], [2.403, 9.453, 4.054], [4.596, 8.775, 2.215], [7.311, 9.165, 9.026]]}}, "structure_relaxed_by_dft": {"cubic_cell_side_angstrom": 9.68, "positions_angstrom": {"Al": [[7.898, 5.91, 3.307], [7.579, 4.782, 7.122], [5.018, 7.173, 9.409], [8.523, 2.086, 3.836], [4.542, 0.524, 9.357], [1.696, 9.565, 1.247], [2.836, 4.583, 0.373], [5.73, 1.909, 2.214], [3.232, 3.686, 3.028], [0.144, 2.204, 6.65], [0.019, 8.526, 7.188], [8.95, 2.022, 9.488], [9.141, 7.404, 1.418], [5.417, 3.548, 9.087], [7.09, 7.882, 6.351], [5.234, 5.606, 5.253], [0.728, 4.957, 5.173], [2.825, 6.553, 7.173], [0.492, 4.705, 7.981]], "La": [[5.798, 2.081, 5.417]], "N": [[1.264, 7.433, 7.799], [8.604, 0.365, 3.377], [8.24, 7.691, 3.105], [7.971, 8.649, 0.8], [5.661, 8.806, 8.851], [3.387, 6.529, 9.054], [1.898, 5.041, 6.693], [6.077, 5.616, 3.505], [1.973, 0.849, 2.882], [5.958, 0.068, 2.393], [3.778, 8.474, 3.627], [4.125, 6.924, 5.958], [1.99, 2.402, 6.226], [4.505, 3.969, 5.659], [6.033, 5.215, 0.43], [3.174, 0.025, 5.63], [1.184, 7.809, 1.026], [0.589, 1.257, 0.758]], "O": [[1.241, 5.303, 9.543], [0.097, 2.965, 8.246], [3.828, 5.039, 1.968], [2.188, 3.328, 1.634], [5.892, 8.927, 5.579], [2.207, 4.238, 4.35], [3.334, 0.841, 8.174], [9.154, 4.469, 6.399], [0.759, 0.46, 7.079], [8.431, 2.06, 5.599], [8.466, 5.721, 1.531], [0.117, 2.933, 3.077], [6.772, 6.117, 6.246], [9.344, 5.627, 4.103], [6.462, 3.562, 7.651], [8.396, 5.341, 8.624], [3.741, 3.739, 8.887], [5.373, 1.995, 0.414], [7.807, 0.97, 8.651], [7.944, 3.27, 0.594], [8.022, 8.2, 7.868], [8.702, 8.331, 5.67], [5.076, 7.308, 1.554], [3.603, 9.41, 1.022], [4.407, 2.448, 3.211], [1.106, 8.483, 4.355], [6.922, 2.575, 3.351]], "Si": [[4.324, 8.435, 5.296], [2.855, 3.833, 5.921], [1.114, 2.122, 2.105], [7.744, 4.838, 0.376], [5.332, 5.69, 2.01], [1.746, 6.972, 9.364], [7.551, 9.149, 2.366], [2.411, 0.911, 6.872], [9.188, 8.667, 4.138], [2.407, 9.466, 4.059], [4.598, 8.783, 2.221], [7.318, 9.16, 9.039]]}}, "run_times": ["a learned potential's quench at 7 K/ps in LAMMPS, 4 melts to a run, 4 runs (399 atoms): 3,463 to 5,687 s each on 4 vCPUs (AMD EPYC, Intel Xeon).", "a learned potential's quench of 6 small cells in LAMMPS (77 atoms): 258 s on 4 vCPUs (AMD EPYC).", "r²SCAN relaxation, 6 runs (77 to 82 atoms): 13 to 50 s each on 16 vCPUs (AMD EPYC, Intel Xeon).", "r²SCAN single point, 6 runs (77 to 82 atoms): 6 to 18 s each on 16 vCPUs (AMD EPYC, Intel Xeon).", "HSE06 single point, 6 runs (77 to 82 atoms): 11 to 38 s each on 16 vCPUs (AMD EPYC, Intel Xeon)."]}